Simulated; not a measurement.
{"series": "Wet etching by F⁻ with NH₄⁺, with 3 further water molecules: Si(SiH₃)–H, with H or OH on the centre", "what_changes": "the number of OH groups on the centre", "about": "These values are gathered from the members' own records, and the series may have further members that aren't given here. A pair of members is compared in the methods that have both. The methods disagree on it if two put it in opposite orders, each by more than any stated margin, and it's otherwise too close to tell if one is within that margin. Signs are counted likewise. A percentage is null where the mean size is within the margin. Agreement between methods doesn't show that they're right.", "quantities": [{"quantity": "the free-energy barrier at 25 °C, in kJ/mol, as the largest rise from the separate reactants, their complex or an intermediate", "methods_and_checks": ["Each cluster is a free molecule, whose name gives the bond that breaks after a dash, or as atoms 1 and 2 of its SMILES, and one step's rate isn't a film's etch rate. The functionals' values are def2-TZVPD single points by PySCF 2.15.1, in SMD water unless another continuum is named, on B3LYP-D4's structures, which a learned potential proposed, and with B3LYP-D4's vibrations. Any CCSD(T) is Psi4 1.11's DLPNO, with MP2's correction to the basis limit and ωB97M-V's solvation. The separate reactants are the cluster alone, and the etchant with its waters, each at 1 mol/L but for water, which is pure. Every method's barrier is along the path whose top is the lowest found by ωB97M-V, though it may start from a minimum beside that path, and every method's highest free energy is on that same path, which needn't be the lowest by the other methods. These calculations missed their check against measurements. ωB97M-V's barriers are 13 kJ/mol (17%) off on average for molecules in water, and order 49 of 53 clearly different pairs rightly, but its differences are about as far off as the measured ones are large. Against films' etch rates it's 27 kJ/mol (30%) off for Si, Ge and their compounds, and 44 (54%) too low for metals' oxides. It orders only 24 of 35 clear pairs of films rightly, and wrongly makes nitride faster than silica in dilute HF, and Ge slower than Si in H₂O₂.", "The etchant's parts start together, and the cost of bringing them together from a dilute bath is left out."], "members": [{"member": "SiH₂(SiH₃)–H", "note": "Associative. Its zero leaves out the coming together of F⁻ and NH₄⁺ from a dilute bath, whose free energy is −6 kJ/mol by ωB97M-V at 1 mol/L, from three waters round each.", "ωB97M-V": 104.0, "PBE0-D3(BJ)": 95.3, "r²SCAN-D4": 89.8, "LC-ωPBE-D3(BJ)": 110.6, "CCSD(T)": 112.0, "ωB97M-V in C-PCM": 96.1}, {"member": "Si(SiH₃)(OH)₂–H", "note": "Associative. Its zero leaves out the coming together of F⁻ and NH₄⁺ from a dilute bath, whose free energy is −6 kJ/mol by ωB97M-V at 1 mol/L, from three waters round each.", "ωB97M-V": 76.0, "PBE0-D3(BJ)": 65.1, "r²SCAN-D4": 51.9, "LC-ωPBE-D3(BJ)": 85.3, "CCSD(T)": 83.0, "ωB97M-V in C-PCM": 65.8}], "agreement": {"margin": 4.0, "all methods": {"on_each_member's_sign": {"agree": 2, "disagree": 0}, "on_each_pair's_order": {"agree": 1, "disagree": 0}}, "PBE0-D3(BJ) against ωB97M-V": {"on_each_member's_sign": {"agree": 2, "disagree": 0}, "on_each_pair's_order": {"agree": 1, "disagree": 0}, "mean_difference": -9.8, "mean_absolute_difference_as_percent_of_the_mean_size": 10.9, "mean_absolute_difference_in_changes_between_members_as_percent_of_their_mean_size": 7.9}, "r²SCAN-D4 against ωB97M-V": {"on_each_member's_sign": {"agree": 2, "disagree": 0}, "on_each_pair's_order": {"agree": 1, "disagree": 0}, "mean_difference": -19.2, "mean_absolute_difference_as_percent_of_the_mean_size": 21.3, "mean_absolute_difference_in_changes_between_members_as_percent_of_their_mean_size": 35.4}, "LC-ωPBE-D3(BJ) against ωB97M-V": {"on_each_member's_sign": {"agree": 2, "disagree": 0}, "on_each_pair's_order": {"agree": 1, "disagree": 0}, "mean_difference": 7.95, "mean_absolute_difference_as_percent_of_the_mean_size": 8.8, "mean_absolute_difference_in_changes_between_members_as_percent_of_their_mean_size": 9.6}, "CCSD(T) against ωB97M-V": {"on_each_member's_sign": {"agree": 2, "disagree": 0}, "on_each_pair's_order": {"agree": 1, "disagree": 0}, "mean_difference": 7.5, "mean_absolute_difference_as_percent_of_the_mean_size": 8.3, "mean_absolute_difference_in_changes_between_members_as_percent_of_their_mean_size": 3.6}, "ωB97M-V in C-PCM against ωB97M-V": {"on_each_member's_sign": {"agree": 2, "disagree": 0}, "on_each_pair's_order": {"agree": 1, "disagree": 0}, "mean_difference": -9.05, "mean_absolute_difference_as_percent_of_the_mean_size": 10.1, "mean_absolute_difference_in_changes_between_members_as_percent_of_their_mean_size": 8.2}}}, {"quantity": "the path's highest free energy above the separate reactants at 25 °C, in kJ/mol", "methods_and_checks": ["Each cluster is a free molecule, whose name gives the bond that breaks after a dash, or as atoms 1 and 2 of its SMILES, and one step's rate isn't a film's etch rate. The functionals' values are def2-TZVPD single points by PySCF 2.15.1, in SMD water unless another continuum is named, on B3LYP-D4's structures, which a learned potential proposed, and with B3LYP-D4's vibrations. Any CCSD(T) is Psi4 1.11's DLPNO, with MP2's correction to the basis limit and ωB97M-V's solvation. The separate reactants are the cluster alone, and the etchant with its waters, each at 1 mol/L but for water, which is pure. Every method's barrier is along the path whose top is the lowest found by ωB97M-V, though it may start from a minimum beside that path, and every method's highest free energy is on that same path, which needn't be the lowest by the other methods. These calculations missed their check against measurements. ωB97M-V's barriers are 13 kJ/mol (17%) off on average for molecules in water, and order 49 of 53 clearly different pairs rightly, but its differences are about as far off as the measured ones are large. Against films' etch rates it's 27 kJ/mol (30%) off for Si, Ge and their compounds, and 44 (54%) too low for metals' oxides. It orders only 24 of 35 clear pairs of films rightly, and wrongly makes nitride faster than silica in dilute HF, and Ge slower than Si in H₂O₂.", "The etchant's parts start together, and the cost of bringing them together from a dilute bath is left out."], "members": [{"member": "SiH₂(SiH₃)–H", "ωB97M-V": 104.0, "PBE0-D3(BJ)": 95.3, "r²SCAN-D4": 89.8, "LC-ωPBE-D3(BJ)": 110.6, "CCSD(T)": 112.0, "ωB97M-V in C-PCM": 96.1}, {"member": "Si(SiH₃)(OH)₂–H", "ωB97M-V": 76.0, "PBE0-D3(BJ)": 65.1, "r²SCAN-D4": 51.9, "LC-ωPBE-D3(BJ)": 85.3, "CCSD(T)": 83.0, "ωB97M-V in C-PCM": 65.8}], "agreement": {"margin": 4.0, "all methods": {"on_each_member's_sign": {"agree": 2, "disagree": 0}, "on_each_pair's_order": {"agree": 1, "disagree": 0}}, "PBE0-D3(BJ) against ωB97M-V": {"on_each_member's_sign": {"agree": 2, "disagree": 0}, "on_each_pair's_order": {"agree": 1, "disagree": 0}, "mean_difference": -9.8, "mean_absolute_difference_as_percent_of_the_mean_size": 10.9, "mean_absolute_difference_in_changes_between_members_as_percent_of_their_mean_size": 7.9}, "r²SCAN-D4 against ωB97M-V": {"on_each_member's_sign": {"agree": 2, "disagree": 0}, "on_each_pair's_order": {"agree": 1, "disagree": 0}, "mean_difference": -19.2, "mean_absolute_difference_as_percent_of_the_mean_size": 21.3, "mean_absolute_difference_in_changes_between_members_as_percent_of_their_mean_size": 35.4}, "LC-ωPBE-D3(BJ) against ωB97M-V": {"on_each_member's_sign": {"agree": 2, "disagree": 0}, "on_each_pair's_order": {"agree": 1, "disagree": 0}, "mean_difference": 7.95, "mean_absolute_difference_as_percent_of_the_mean_size": 8.8, "mean_absolute_difference_in_changes_between_members_as_percent_of_their_mean_size": 9.6}, "CCSD(T) against ωB97M-V": {"on_each_member's_sign": {"agree": 2, "disagree": 0}, "on_each_pair's_order": {"agree": 1, "disagree": 0}, "mean_difference": 7.5, "mean_absolute_difference_as_percent_of_the_mean_size": 8.3, "mean_absolute_difference_in_changes_between_members_as_percent_of_their_mean_size": 3.6}, "ωB97M-V in C-PCM against ωB97M-V": {"on_each_member's_sign": {"agree": 2, "disagree": 0}, "on_each_pair's_order": {"agree": 1, "disagree": 0}, "mean_difference": -9.05, "mean_absolute_difference_as_percent_of_the_mean_size": 10.1, "mean_absolute_difference_in_changes_between_members_as_percent_of_their_mean_size": 8.2}}}]}